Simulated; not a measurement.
{"formula": "Cs3Rh2O4", "space_group": "Cmcm", "property": "magnetic ground state among collinear orders", "method": {"name": "r²SCAN", "program": "dft", "known_error": "On insulators without a U in our tests, it told rightly whether a magnet has a net moment or is an antiferromagnet in 124 of 135, missed measured ordered moments by 0.4 μB on average, and gave an order to 9 of 22 that really have none. Its competing phases and elements may have used any of our builds. Put on one zero, their energies agreed within 0.13 meV per atom in nine of ten, but about one magnetic run in fifty ended in another state."}, "notes": ["The moments are spins alone, and a site's is that within a sphere whose radius is about 0.4 of its atom's shortest bond. That holds only a third to three quarters of a 4d or 5d ion's spin.", "A label such as O1 counts that element's sites, in the structure's order."], "caution": "Some of these results are doubtful; see the notes after them.", "structure": {"cell": {"a": 6.565, "b": 10.421, "c": 11.266}, "sites": [["Cs", "4c", 0, 0.1211, 0.25], ["Cs", "8f", 0, 0.196, 0.5806], ["Rh", "8f", 0, 0.4581, 0.1287], ["O", "8e", 0.3027, 0, 0], ["O", "8g", 0.1989, 0.3996, 0.25]], "relaxed_in": "r²SCAN", "starting_structure": "a guess, made by putting other elements into another crystal's structure, and relaxing or resizing it with learned potentials"}, "values": {"magnetic_order": "ferromagnetic", "kind_of_order_is_decided_in_this_method": false, "net_moment_μB_per_formula_unit": 3.0, "magnetisation_T": 0.18, "site_moments_μB": {"Rh": 0.84, "O1": 0.24, "O2": 0.2}, "list_of_orders": [{"order": "spins opposed in none of the Rh–Rh pairs at 2.73 Å, none at 3.03 Å and half at 6.16 Å", "energy_meV_per_magnetic_atom": -0.1}, {"order": "spins opposed in none of the Rh–Rh pairs at 2.73 Å, none at 3.03 Å and all at 6.16 Å", "energy_meV_per_magnetic_atom": 0.0}, {"order": "parallel spins", "energy_meV_per_magnetic_atom": 0}, {"order": "spins opposed in none of the Rh–Rh pairs at 2.73 Å, all at 3.03 Å and 2/3 at 6.16 Å", "energy_meV_per_magnetic_atom": 84}, {"order": "spins opposed in all of the Rh–Rh pairs at 2.73 Å, none at 3.03 Å and half at 6.16 Å (0.5 μB on Rh)", "energy_meV_per_magnetic_atom": 147}]}, "ground_state": {"method": "r²SCAN", "program": "dft", "energy_above_hull_meV_per_atom": 5}, "notes_on_the_results": {"notes": ["By their coarse meshes of k-points, the list's energies can be several meV off.", "The magnetic order is undecided, since the lowest states are too close to rank with confidence. The values are for one of them.", "This is the lowest state found from 14 collinear starts. The list's distances and energies, per Rh, are from rougher runs with fewer k-points, on the structure relaxed from parallel spins. The differences below zero are too small for those runs to tell, and the lowest had no final run. In the rougher runs, an opposed order at 0.0 meV per Rh has a gap in r²SCAN that is 0.09 eV wider than parallel spins'. The list leaves out further states, from +84 up. In the list, the state at +147 is a metal.", "Without a U, the gap in r²SCAN of a compound with moments on an open d shell can be several times too narrow.", "The ground state leaves out spin–orbit coupling, which is strong on Rh, and can change or remove the moments, and with them the order and any gap."]}}